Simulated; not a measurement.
{"material": "R-3m KYS₂(0001) on F-43m BN(110)", "family": "junctions of semiconductors and insulators", "design": {"substrate": "BN F-43m", "film": "KYS2", "fit": 1}, "method": "One abrupt interface between two stoichiometric slabs in vacuum, at 0 K, with the film strained to the substrate. Indices are on the axes of each space group's standard setting. Each crystal was relaxed beforehand in r²SCAN+rVV10 in VASP. The learned potential PET-MAD ranked its faces and endings, and with D3 chose the arrangement, and but for magnetic metals and some other magnets set the film's thinning and inner displacements and each slab's far face, which DFT holds as they are. r²SCAN+rVV10 in our DFT code (PAW, 480 eV, dipole correction) relaxed up to 6 Å on each side of the interface, and the same atoms of each slab alone, for up to three pairs of endings. The values are those of the pair with the highest work of separation less the cost of its two cuts, which is the potential's less what the bare slabs gain in DFT. Band edges are those of the unstrained bulk crystals in HSE06, plus any spin–orbit shift from r²SCAN in VASP, lined up by the atoms' potentials in each slab's middle, and followed to the interface along any field there.", "check_against_measurements": {"summary": "The valence offsets were compared with published measurements on 103 pairs, whatever face was measured, and the conduction offsets on 40, many of them derived from measured gaps. They were 0.91 and 0.93 eV off (root mean square). Half of the valence offsets were within 0.38 eV, but 19 missed by over 1 eV, and the worst by 3.9 eV. Sorted afterwards, those with a face that is said to be made neutral by a partly filled plane, or with a warning of a field, did no better than predicting no change, and those with a gap of over 6 eV were about 1.2 eV off. The work and the dipole are unchecked. About a fifth of the library was added after this comparison: most of its magnets, ordered alloys and semimetals, every crystal of over 24 atoms, and those with Pr, Nd or a noble gas.", "properties": {"valence offset": {"bar": "missed, with a mean error in a change of 0.92 eV, against a bar of 0.35 and 1.76 for predicting no change", "least_change_taken_as_resolved": "0.95 eV"}, "conduction offset": {"bar": "missed, with a mean error in a change of 0.70 eV, against a bar of 0.35 and 1.42 for predicting no change", "least_change_taken_as_resolved": "0.95 eV"}}}, "known_limit": "Our DFT code often warns that a k-mesh, which is shifted off Γ, lacks the crystal's symmetry. For 107 bulk crystals with that warning, the HSE06 gaps were within 0.1 eV of VASP's. Its effect on the slabs is untested.", "warnings": ["Nothing tests how far the two crystals would react in time, or whether this interface could be grown. Other faces, endings or oxygen contents can give very different values."], "caution": "Some of these results are doubtful; see the notes after them.", "substrate": {"formula": "BN", "space_group": "F-43m", "lattice_lengths_A": [3.611, 3.611, 3.611], "face": "(110)", "cells_in_the_ending": 1, "outer_planes_before_relaxing": "BN, BN at 1.3 Å, BN at 2.6 Å", "on_the_relaxed_bare_face": "each element's outermost atom lies at a depth of 0.0 Å for N and 0.2 Å for B", "hse06_gap_eV": 5.79, "r2scan_rvv10_gap_without_spin_orbit_coupling_eV": 4.96, "spin_orbit_coupling_included": false, "bare_ionisation_energy_eV": 7.99, "bare_electron_affinity_eV": 2.2}, "film": {"formula": "KYS2", "space_group": "R-3m", "lattice_lengths_A": [4.027, 4.027, 21.817], "face": "(0001)", "cells_in_the_ending": 2, "outer_planes_before_relaxing": "K, S₂ at 2.2 Å", "on_the_relaxed_bare_face": "each element's outermost atom lies at a depth of 0.0 Å for K, 1.8 Å for S and 3.3 Å for Y", "note": "The lattice lengths are the unstrained crystal's, and the bare levels the strained film's.", "hse06_gap_eV": 3.25, "r2scan_rvv10_gap_without_spin_orbit_coupling_eV": 2.68, "spin_orbit_coupling_included": true, "bare_ionisation_energy_eV": 2.38, "bare_electron_affinity_eV": -0.87}, "fit": "4 cells of KYS₂(0001) on 6 of BN(110), with [1-100] along [001], in 55.3 Å² and 180 atoms; the film is strained by +3.5% and −4.9% in the plane and +0.7% along its normal", "values": {"valence_offset_eV": 3.68, "conduction_offset_eV": 1.13, "work_of_separation_J_per_m2": 0.28, "shortest_distance_across_A": 2.95, "interface_dipole_eV": -1.93, "alignment": "staggered (type II), with the lower conduction edge in BN and the higher valence edge in KYS₂"}, "standard_errors": {}, "definitions": {"valence_offset_eV": "The film's valence edge less the substrate's.", "conduction_offset_eV": "The film's conduction edge less the substrate's.", "work_of_separation_J_per_m2": "The energy to part the interface into two relaxed slabs, with the film still strained.", "shortest_distance_across_A": "The shortest distance between an atom of the substrate and one of the film.", "interface_dipole_eV": "How far joining raises the film's levels against the substrate's, from where a common vacuum level puts them."}, "search": ["the learned potential PET-MAD, with D3's dispersion, relaxed 32 placings, and has a work of separation of 0.59 J/m² for this one", "BN ends, before relaxing and in one cell of its face, in BN, BN at 1.3 Å, BN at 2.6 Å", "KYS₂(0001) is made neutral by a partly filled outer plane, and ends, before relaxing and in 2 cells of its face, in K, S₂ at 2.2 Å"], "other_endings": [], "bonding": "shortest distance across 2.95 Å (K–N, the film's atom first); contacts within 1.17 times their covalent radii and 0.7 Å of both atoms' shortest: K–N 3.6 per nm² at 2.95–3.00 Å", "structure": {"cell_A": [[0.0, 7.221, 0.0], [-7.659, 0.0, 0.0], [0.0, 0.0, 50.4]], "symbols": "B N B N B N B N B N B N B N B N B N B N B N B N B N B N B N B N B N B N B N B N B N B N B N B N B N B N B N B N B N B N B N B N B N B N B N B N B N B N B N B N B N B N B N B N B N B N B N B N B N B N B N B N B N B N B N B N B N B N B N B N B N B N B N B N B N B N K S S Y Y S S K K S S Y Y S S K K S S Y Y S S K K S S Y Y S S K K S S Y Y S S K K S S Y Y S S K", "substrate_atoms": 132, "positions_from_the_learned_potential_A": [[-5.11, 3.42, 6.98], [-3.83, 2.76, 6.77], [-3.83, 1.8, 7.99], [-5.11, 0.92, 8.01], [-5.11, 7.22, 9.33], [-3.83, 2.71, 9.31], [-3.83, 1.81, 10.58], [-5.11, 0.9, 10.58], [-5.11, 3.61, 11.86], [-3.83, 2.71, 11.86], [-3.83, 1.81, 13.13], [-5.11, 0.9, 13.13], [-5.11, 0.0, 14.41], [-3.83, 2.71, 14.41], [-3.83, 1.81, 15.69], [-5.11, 0.9, 15.69], [-5.11, 7.22, 16.93], [-3.83, 2.71, 16.96], [-3.83, 1.81, 18.27], [-5.11, 0.93, 18.26], [-5.11, 7.05, 19.27], [-3.83, 2.78, 19.52], [-5.11, 7.03, 6.98], [-3.83, 6.38, 6.77], [-3.83, 5.41, 7.99], [-5.11, 4.53, 8.01], [-5.11, 3.61, 9.33], [-3.83, 6.32, 9.31], [-3.83, 5.42, 10.58], [-5.11, 4.51, 10.58], [-5.11, 7.22, 11.86], [-3.83, 6.32, 11.86], [-3.83, 5.42, 13.13], [-5.11, 4.51, 13.13], [-5.11, 3.61, 14.41], [-3.83, 6.32, 14.41], [-3.83, 5.42, 15.69], [-5.11, 4.51, 15.69], [-5.11, 3.61, 16.93], [-3.83, 6.32, 16.96], [-3.83, 5.42, 18.26], [-5.11, 4.54, 18.27], [-5.11, 3.43, 19.27], [-3.83, 6.39, 19.53], [-2.55, 3.42, 6.98], [-1.28, 2.76, 6.77], [-1.28, 1.8, 7.99], [-2.55, 0.92, 8.01], [-2.55, 7.22, 9.33], [-1.28, 2.71, 9.31], [-1.28, 1.81, 10.58], [-2.55, 0.9, 10.58], [-2.55, 3.61, 11.86], [-1.28, 2.71, 11.86], [-1.28, 1.81, 13.13], [-2.55, 0.9, 13.13], [-2.55, 0.0, 14.41], [-1.28, 2.71, 14.41], [-1.28, 1.81, 15.69], [-2.55, 0.9, 15.69], [-2.55, 7.22, 16.93], [-1.28, 2.71, 16.96], [-1.28, 1.81, 18.27], [-2.55, 0.93, 18.27], [-2.55, 7.05, 19.27], [-1.27, 2.78, 19.52], [-2.55, 7.03, 6.98], [-1.28, 6.38, 6.77], [-1.28, 5.41, 7.99], [-2.55, 4.53, 8.01], [-2.55, 3.61, 9.33], [-1.28, 6.32, 9.31], [-1.28, 5.42, 10.58], [-2.55, 4.51, 10.58], [-2.55, 7.22, 11.86], [-1.28, 6.32, 11.86], [-1.28, 5.42, 13.13], [-2.55, 4.51, 13.13], [-2.55, 3.61, 14.41], [-1.28, 6.32, 14.41], [-1.28, 5.42, 15.69], [-2.55, 4.51, 15.69], [-2.55, 3.61, 16.93], [-1.28, 6.32, 16.96], [-1.28, 5.42, 18.26], [-2.55, 4.55, 18.27], [-2.55, 3.43, 19.28], [-1.27, 6.39, 19.53], [-0.0, 3.42, 6.98], [-6.38, 2.76, 6.77], [-6.38, 1.8, 7.99], [-0.0, 0.92, 8.01], [-7.66, 7.22, 9.33], [-6.38, 2.71, 9.31], [-6.38, 1.81, 10.58], [-7.66, 0.9, 10.58], [0.0, 3.61, 11.86], [-6.38, 2.71, 11.86], [-6.38, 1.81, 13.13], [-7.66, 0.9, 13.13], [-7.66, 0.0, 14.41], [-6.38, 2.71, 14.41], [-6.38, 1.81, 15.69], [0.0, 0.9, 15.69], [-0.0, 7.22, 16.93], [-6.38, 2.71, 16.96], [-6.38, 1.81, 18.26], [-7.66, 0.93, 18.27], [-7.66, 7.05, 19.27], [-6.38, 2.77, 19.51], [-0.0, 7.03, 6.98], [-6.38, 6.38, 6.77], [-6.38, 5.41, 7.99], [-0.0, 4.53, 8.01], [-7.66, 3.61, 9.33], [-6.38, 6.32, 9.31], [-6.38, 5.42, 10.58], [-7.66, 4.51, 10.58], [0.0, 7.22, 11.86], [-6.38, 6.32, 11.86], [-6.38, 5.42, 13.13], [-7.66, 4.51, 13.13], [-7.66, 3.61, 14.41], [-6.38, 6.32, 14.41], [-6.38, 5.42, 15.69], [0.0, 4.51, 15.69], [-7.66, 3.61, 16.93], [-6.38, 6.32, 16.97], [-6.38, 5.42, 18.26], [-7.66, 4.54, 18.27], [-7.66, 3.43, 19.27], [-6.38, 6.39, 19.54], [-0.49, 5.15, 43.63], [-0.49, 2.87, 41.75], [-2.4, 6.44, 41.79], [-0.49, 0.51, 40.33], [-2.4, 4.07, 40.24], [-0.49, 5.35, 38.78], [-2.4, 1.69, 38.78], [-2.4, 6.58, 36.64], [-0.49, 2.97, 36.64], [-2.4, 4.16, 34.48], [-0.49, 0.55, 34.48], [-2.4, 1.77, 32.98], [-0.49, 5.38, 32.98], [-2.4, 6.61, 31.48], [-0.49, 2.99, 31.48], [-0.49, 0.57, 29.32], [-2.4, 4.18, 29.32], [-0.49, 5.43, 27.27], [-2.41, 1.87, 27.25], [-0.49, 3.04, 25.65], [-2.41, 6.69, 25.75], [-0.49, 0.68, 24.28], [-2.4, 4.35, 24.24], [-0.48, 5.65, 22.26], [-4.32, 5.15, 43.63], [-4.32, 2.87, 41.75], [-6.23, 6.44, 41.79], [-4.32, 0.51, 40.33], [-6.23, 4.07, 40.24], [-4.32, 5.35, 38.78], [-6.23, 1.69, 38.78], [-6.23, 6.58, 36.64], [-4.32, 2.97, 36.64], [-6.23, 4.16, 34.48], [-4.32, 0.55, 34.48], [-6.23, 1.77, 32.98], [-4.32, 5.38, 32.98], [-6.23, 6.61, 31.48], [-4.32, 2.99, 31.48], [-4.32, 0.57, 29.32], [-6.23, 4.18, 29.32], [-4.32, 5.43, 27.27], [-6.23, 1.87, 27.25], [-4.32, 3.04, 25.65], [-6.24, 6.69, 25.75], [-4.32, 0.67, 24.28], [-6.24, 4.34, 24.25], [-4.34, 5.62, 22.27]], "relaxed_positions_A": [[-5.11, 3.42, 6.98], [-3.83, 2.76, 6.77], [-3.83, 1.8, 7.99], [-5.11, 0.92, 8.01], [-5.11, 7.22, 9.33], [-3.83, 2.71, 9.31], [-3.83, 1.81, 10.58], [-5.11, 0.9, 10.58], [-5.11, 3.61, 11.86], [-3.83, 2.71, 11.86], [-3.83, 1.81, 13.13], [-5.11, 0.9, 13.13], [-5.11, 0.0, 14.41], [-3.83, 2.71, 14.41], [-3.83, 1.81, 15.69], [-5.11, 0.9, 15.69], [-5.1, 7.22, 16.95], [-3.83, 2.71, 16.96], [-3.83, 1.8, 18.29], [-5.11, 0.93, 18.26], [-5.11, 7.05, 19.3], [-3.83, 2.76, 19.5], [-5.11, 7.03, 6.98], [-3.83, 6.38, 6.77], [-3.83, 5.41, 7.99], [-5.11, 4.53, 8.01], [-5.11, 3.61, 9.33], [-3.83, 6.32, 9.31], [-3.83, 5.42, 10.58], [-5.11, 4.51, 10.58], [-5.11, 7.22, 11.86], [-3.83, 6.32, 11.86], [-3.83, 5.42, 13.13], [-5.11, 4.51, 13.13], [-5.11, 3.61, 14.41], [-3.83, 6.32, 14.41], [-3.83, 5.42, 15.69], [-5.11, 4.51, 15.69], [-5.11, 3.6, 16.95], [-3.83, 6.32, 16.96], [-3.83, 5.41, 18.29], [-5.11, 4.53, 18.27], [-5.11, 3.41, 19.29], [-3.83, 6.38, 19.52], [-2.55, 3.42, 6.98], [-1.28, 2.76, 6.77], [-1.28, 1.8, 7.99], [-2.55, 0.92, 8.01], [-2.55, 7.22, 9.33], [-1.28, 2.71, 9.31], [-1.28, 1.81, 10.58], [-2.55, 0.9, 10.58], [-2.55, 3.61, 11.86], [-1.28, 2.71, 11.86], [-1.28, 1.81, 13.13], [-2.55, 0.9, 13.13], [-2.55, 0.0, 14.41], [-1.28, 2.71, 14.41], [-1.28, 1.81, 15.69], [-2.55, 0.9, 15.69], [-2.55, 7.22, 16.95], [-1.28, 2.71, 16.95], [-1.28, 1.8, 18.29], [-2.55, 0.92, 18.26], [-2.56, 7.05, 19.3], [-1.28, 2.76, 19.5], [-2.55, 7.03, 6.98], [-1.28, 6.38, 6.77], [-1.28, 5.41, 7.99], [-2.55, 4.53, 8.01], [-2.55, 3.61, 9.33], [-1.28, 6.32, 9.31], [-1.28, 5.42, 10.58], [-2.55, 4.51, 10.58], [-2.55, 7.22, 11.86], [-1.28, 6.32, 11.86], [-1.28, 5.42, 13.13], [-2.55, 4.51, 13.13], [-2.55, 3.61, 14.41], [-1.28, 6.32, 14.41], [-1.28, 5.42, 15.69], [-2.55, 4.51, 15.69], [-2.56, 3.6, 16.95], [-1.27, 6.32, 16.96], [-1.28, 5.41, 18.29], [-2.55, 4.53, 18.27], [-2.55, 3.42, 19.3], [-1.28, 6.38, 19.52], [-0.0, 3.42, 6.98], [-6.38, 2.76, 6.77], [-6.38, 1.8, 7.99], [-0.0, 0.92, 8.01], [-7.66, 7.22, 9.33], [-6.38, 2.71, 9.31], [-6.38, 1.81, 10.58], [-7.66, 0.9, 10.58], [0.0, 3.61, 11.86], [-6.38, 2.71, 11.86], [-6.38, 1.81, 13.13], [-7.66, 0.9, 13.13], [-7.66, 0.0, 14.41], [-6.38, 2.71, 14.41], [-6.38, 1.81, 15.69], [0.0, 0.9, 15.69], [0.0, 7.22, 16.95], [-6.38, 2.71, 16.95], [-6.39, 1.8, 18.29], [-7.66, 0.92, 18.26], [-7.66, 7.05, 19.3], [-6.39, 2.75, 19.5], [-0.0, 7.03, 6.98], [-6.38, 6.38, 6.77], [-6.38, 5.41, 7.99], [-0.0, 4.53, 8.01], [-7.66, 3.61, 9.33], [-6.38, 6.32, 9.31], [-6.38, 5.42, 10.58], [-7.66, 4.51, 10.58], [0.0, 7.22, 11.86], [-6.38, 6.32, 11.86], [-6.38, 5.42, 13.13], [-7.66, 4.51, 13.13], [-7.66, 3.61, 14.41], [-6.38, 6.32, 14.41], [-6.38, 5.42, 15.69], [0.0, 4.51, 15.69], [-7.66, 3.6, 16.95], [-6.38, 6.32, 16.96], [-6.38, 5.41, 18.29], [-7.66, 4.53, 18.27], [-7.66, 3.41, 19.29], [-6.38, 6.38, 19.53], [-0.49, 5.12, 43.63], [-0.49, 2.84, 41.75], [-2.41, 6.41, 41.79], [-0.49, 0.48, 40.32], [-2.41, 4.04, 40.24], [-0.49, 5.31, 38.78], [-2.41, 1.66, 38.78], [-2.41, 6.55, 36.64], [-0.49, 2.94, 36.64], [-2.41, 4.13, 34.48], [-0.49, 0.52, 34.48], [-2.41, 1.74, 32.98], [-0.49, 5.35, 32.98], [-2.41, 6.57, 31.48], [-0.49, 2.96, 31.48], [-0.49, 0.53, 29.32], [-2.41, 4.15, 29.32], [-0.49, 5.4, 27.17], [-2.41, 1.82, 27.16], [-0.49, 3.01, 25.62], [-2.41, 6.67, 25.69], [-0.49, 0.66, 24.18], [-2.41, 4.3, 24.16], [-0.48, 5.58, 22.3], [-4.32, 5.12, 43.63], [-4.32, 2.84, 41.75], [-6.24, 6.41, 41.79], [-4.32, 0.48, 40.32], [-6.24, 4.04, 40.24], [-4.32, 5.31, 38.78], [-6.24, 1.66, 38.78], [-6.24, 6.55, 36.64], [-4.32, 2.94, 36.64], [-6.24, 4.13, 34.48], [-4.32, 0.52, 34.48], [-6.24, 1.74, 32.98], [-4.32, 5.35, 32.98], [-6.24, 6.57, 31.48], [-4.32, 2.96, 31.48], [-4.32, 0.53, 29.32], [-6.24, 4.15, 29.32], [-4.32, 5.4, 27.17], [-6.24, 1.82, 27.16], [-4.32, 3.01, 25.62], [-6.24, 6.67, 25.7], [-4.32, 0.66, 24.18], [-6.24, 4.3, 24.17], [-4.34, 5.58, 22.31]], "largest_force_eV_per_A": 0.241}, "notes_on_the_results": {"warnings": ["KYS₂'s bare levels, and so the dipole, are those of its partly filled plane, and may be far from a real surface's. So may the line-up, where the crystals hardly bond.", "The joined cell has next to no gap in r²SCAN, so the offsets depend on how the states there are filled."]}, "run_times": ["structure search with the learned potential PET-MAD and D3 (180 atoms): 584 s on 16 vCPUs (AMD EPYC).", "r²SCAN+rVV10 potentials and edges of a bulk crystal in our DFT code, 2 runs (2 to 4 atoms): 5 to 8 s each on 16 vCPUs (AMD EPYC, Intel Xeon).", "HSE06 band edges of a bulk crystal in our DFT code, 2 runs (2 to 4 atoms): 6 to 9 s each on 16 vCPUs (AMD EPYC).", "r²SCAN+rVV10 relaxation of a slab in our DFT code, 3 runs (48 to 180 atoms): 49 to 399 s each on 16 vCPUs (Intel Xeon).", "r²SCAN+rVV10 single point of a slab in our DFT code, 3 runs (48 to 180 atoms): 40 to 231 s each on 16 vCPUs (Intel Xeon)."]}